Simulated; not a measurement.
{"material": "amorphous Si₃₇Al₂₉Sr₂₇Ti₇ oxynitride with 34% N", "family": "silicate, aluminate and oxynitride glasses", "design": {"Al": 29, "Mg": 0, "Sr": 27, "La": 0, "Y": 0, "Sc": 0, "Ta": 0, "Ti": 7, "nitrogen": 34}, "nominal_atomic_percent": {"Si": 15.71, "Al": 12.32, "Sr": 11.47, "Ti": 2.97, "O": 37.97, "N": 19.56}, "method": "One small cell of this glass, which a learned potential quenched from the melt. r²SCAN in the DFT code relaxed the atoms without spin, in a cell whose volume the potential had set, and HSE06 was run on the result. A gap lies between a cell's highest filled and lowest empty levels at Γ, so tail and defect states count. The formation energy is from the elements' crystals and O₂ and N₂ molecules, with no correction. The quench is many orders of magnitude faster than any real melt's, and the glass has no hydrogen or pores, so a deposited film may be denser or lighter. This composition may crystallise, unmix or lose nitrogen when it is really melted.", "check_against_measurements": "None of these values has been checked against measurements.", "atoms_in_the_cell": {"Al": 9, "N": 15, "O": 30, "Si": 12, "Sr": 9, "Ti": 3}, "shows_crystalline_order": false, "formation_energy_ev_per_atom": -2.468, "r2scan_gap_ev": 2.791, "hse06_gap_ev": 3.897, "relaxation": {"converged": true, "steps": 9, "energy_change_ev": -0.174, "largest_force_left_ev_per_angstrom": 0.057}, "structure_from_the_learned_potential": {"cubic_cell_side_angstrom": 10.24, "positions_angstrom": {"Al": [[5.956, 2.086, 4.369], [5.891, 5.607, 3.767], [6.168, 2.085, 9.362], [3.271, 3.645, 3.358], [3.564, 7.77, 4.183], [1.18, 4.773, 8.768], [8.932, 5.814, 3.258], [3.584, 4.893, 5.909], [1.694, 5.857, 4.107]], "N": [[6.968, 9.366, 1.477], [8.127, 10.03, 6.703], [9.559, 4.485, 2.1], [9.491, 9.068, 9.101], [5.133, 7.94, 0.334], [1.033, 2.277, 1.875], [6.634, 8.869, 8.745], [8.274, 7.215, 2.108], [4.087, 7.429, 8.127], [2.957, 6.617, 5.503], [0.966, 6.629, 8.935], [9.685, 9.995, 1.554], [5.31, 7.395, 3.577], [6.585, 3.377, 0.262], [6.953, 2.341, 7.653]], "O": [[5.481, 0.617, 3.52], [1.588, 4.34, 0.196], [1.441, 2.609, 8.282], [3.272, 1.903, 3.779], [1.47, 10.168, 0.017], [2.273, 4.066, 4.995], [4.909, 2.018, 5.809], [10.232, 6.195, 4.414], [1.183, 8.479, 7.149], [9.54, 1.492, 9.541], [6.453, 6.141, 8.783], [4.565, 2.567, 8.506], [5.42, 0.652, 10.08], [4.182, 3.498, 1.697], [3.098, 10.196, 2.106], [6.437, 3.092, 3.029], [2.004, 4.735, 2.668], [7.524, 5.511, 4.4], [9.531, 2.097, 6.878], [8.342, 9.364, 3.765], [6.044, 5.407, 1.939], [5.153, 4.427, 6.803], [4.563, 4.574, 4.26], [0.802, 0.47, 4.091], [2.217, 7.375, 3.118], [7.567, 1.885, 5.069], [3.603, 9.507, 4.632], [8.865, 7.5, 7.396], [2.595, 5.007, 7.624], [9.682, 4.133, 8.549]], "Si": [[5.576, 7.51, 8.91], [5.811, 3.748, 1.673], [0.1, 7.854, 8.233], [3.867, 0.412, 3.48], [8.006, 1.451, 6.601], [10.071, 2.527, 8.376], [6.079, 9.436, 0.083], [10.094, 0.015, 10.146], [5.393, 2.831, 7.111], [0.87, 3.982, 1.674], [8.155, 9.002, 7.995], [8.445, 8.951, 2.204]], "Sr": [[10.208, 8.627, 5.019], [4.387, 4.88, 9.386], [8.282, 5.33, 0.154], [2.508, 7.993, 0.731], [6.364, 9.211, 5.098], [1.846, 1.83, 5.844], [2.957, 1.842, 0.033], [8.662, 2.079, 2.623], [7.807, 5.151, 6.828]], "Ti": [[2.528, 7.016, 7.371], [1.182, 0.555, 2.344], [6.237, 7.514, 1.938]]}}, "structure_relaxed_by_dft": {"cubic_cell_side_angstrom": 10.24, "positions_angstrom": {"Al": [[5.934, 2.114, 4.363], [5.929, 5.604, 3.777], [6.169, 2.1, 9.378], [3.271, 3.647, 3.396], [3.606, 7.766, 4.171], [1.174, 4.698, 8.747], [8.946, 5.812, 3.282], [3.583, 4.898, 5.914], [1.698, 5.932, 4.081]], "N": [[7.006, 9.351, 1.458], [8.107, 10.039, 6.726], [9.559, 4.487, 2.111], [9.466, 9.015, 9.099], [5.118, 7.967, 0.376], [1.036, 2.291, 1.802], [6.621, 8.837, 8.76], [8.265, 7.224, 2.16], [4.01, 7.38, 8.256], [2.926, 6.621, 5.496], [0.911, 6.544, 8.811], [9.775, 9.937, 1.531], [5.376, 7.398, 3.623], [6.606, 3.373, 0.287], [6.939, 2.349, 7.657]], "O": [[5.476, 0.665, 3.464], [1.612, 4.366, 0.203], [1.398, 2.669, 8.3], [3.265, 1.897, 3.773], [1.507, 10.137, 10.089], [2.312, 4.001, 5.034], [4.902, 2.027, 5.818], [0.009, 6.264, 4.395], [1.159, 8.461, 7.141], [9.535, 1.433, 9.514], [6.407, 6.127, 8.834], [4.56, 2.589, 8.515], [5.436, 0.654, 10.069], [4.198, 3.494, 1.729], [3.08, 10.216, 2.084], [6.465, 3.14, 3.065], [1.993, 4.727, 2.709], [7.549, 5.466, 4.438], [9.521, 2.093, 6.873], [8.382, 9.437, 3.74], [6.069, 5.404, 1.94], [5.166, 4.439, 6.801], [4.571, 4.604, 4.27], [0.747, 0.559, 4.087], [2.28, 7.384, 3.076], [7.543, 1.864, 5.076], [3.632, 9.515, 4.59], [8.807, 7.51, 7.35], [2.612, 4.985, 7.624], [9.619, 4.093, 8.596]], "Si": [[5.543, 7.5, 8.96], [5.823, 3.739, 1.688], [0.061, 7.816, 8.188], [3.87, 0.424, 3.445], [7.993, 1.451, 6.605], [10.033, 2.509, 8.385], [6.076, 9.436, 0.093], [10.135, 10.203, 10.108], [5.381, 2.847, 7.118], [0.875, 4.008, 1.678], [8.129, 8.984, 7.997], [8.484, 8.964, 2.196]], "Sr": [[10.209, 8.687, 5.029], [4.347, 4.886, 9.436], [8.29, 5.349, 0.159], [2.505, 8.001, 0.677], [6.4, 9.274, 5.021], [1.886, 1.8, 5.87], [2.946, 1.799, 0.023], [8.675, 2.055, 2.646], [7.779, 5.155, 6.858]], "Ti": [[2.493, 6.975, 7.378], [1.18, 0.595, 2.368], [6.278, 7.515, 1.944]]}}, "run_times": ["a learned potential's quench at 7 K/ps in LAMMPS, 4 melts to a run, 4 runs (400 to 403 atoms): 4,272 to 4,483 s each on 4 vCPUs (AMD EPYC).", "a learned potential's quench of 6 small cells in LAMMPS (80 atoms): 186 s on 4 vCPUs (Intel Xeon).", "r²SCAN relaxation, 6 runs (78 to 83 atoms): 29 to 74 s each on 16 vCPUs (AMD EPYC, Intel Xeon).", "r²SCAN single point, 6 runs (78 to 83 atoms): 7 to 9 s each on 16 vCPUs (AMD EPYC, Intel Xeon).", "HSE06 single point, 6 runs (78 to 83 atoms): 12 to 31 s each on 16 vCPUs (AMD EPYC, Intel Xeon)."]}